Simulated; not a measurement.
{"formula": "Gd6TcO12", "space_group": "R-3", "property": "effective masses", "method": {"name": "r²SCAN without spin–orbit coupling or phonons, as the bare bands' conductivity masses, averaged over each edge's carriers at 300 K", "program": "The DFT code and BoltzTraP2 26.3.1"}, "notes": ["A carrier's mass is the harmonic mean over directions.", "The distance to the next band is the least at one k-point, among the states within 0.1 eV of the edge.", "A density-of-states mass is that of one band with both spins which would hold as many carriers.", "Spin–orbit coupling on its heavy atoms can change the masses markedly.", "The moments are held in their order, which a real crystal may have lost at 300 K. Another order, even of nearly the same energy, can halve or double a heavy mass.", "Coordinates of k are in the reciprocal axes of the conventional cell.", "The remaining notes are on the crystal's structure and ground state.", "r²SCAN can choose the wrong magnetic order, or give one to a crystal that really has none."], "caution": "Some of these results are doubtful; see the notes after them.", "structure": {"cell": {"a": 9.878, "c": 9.459}, "sites": [["Gd", "18f", 0.0448, 0.2561, 0.6455], ["Tc", "3a", 0, 0, 0], ["O", "18f", 0.0346, 0.2247, 0.4018], ["O", "18f", 0.04, 0.1823, 0.8908]], "relaxed_in": "r²SCAN", "starting_structure": "a guess, made by putting other elements into another crystal's structure, and relaxing or resizing it with learned potentials"}, "values": {"electron_mass_mₑ": 6.1, "electron_masses_by_direction_mₑ": {"in the ab plane": 7.3, "along c": 4.5}, "electron_density_of_states_mass_mₑ": 5.9, "effective_density_of_conduction_states_at_300_K_per_cm3": 3.6e+20, "conduction_bottom_at": "zone-boundary point k = (0.5, 0, 0.5)", "distance_to_the_next_conduction_band_of_its_spin_eV": 0.0, "distance_to_the_conduction_bottom_of_the_other_spin_eV": 0.4, "hole_mass_mₑ": 8.8, "hole_masses_by_direction_mₑ": {"in the ab plane": 30, "along c": 3.7}, "hole_density_of_states_mass_mₑ": 12, "effective_density_of_valence_states_at_300_K_per_cm3": 1e+21, "valence_top_at": "zone-boundary point k = (0.5, 0, 0.5)", "distance_to_the_next_valence_band_of_its_spin_eV": 0.84, "distance_to_the_valence_top_of_the_other_spin_eV": 0.92}, "ground_state": {"method": "r²SCAN", "program": "dft", "energy_above_hull_meV_per_atom": 7, "magnetic_order": "ferrimagnetic", "kind_of_order_is_decided_in_this_method": false}, "notes_on_the_results": {"notes": ["The gap of these bands, 0.35 eV, is well under HSE06's, 1.62, but HSE06 can overstate the gaps of such compounds, so either may be the nearer.", "The real crystal may be a metal, without these band edges.", "The remaining notes are on the crystal's structure and ground state.", "The magnetic order is undecided, since the lowest states are too close to rank with confidence.", "Without a U, the gap in r²SCAN of a compound with moments on an open d shell can be several times too narrow."], "on_the_method": {"known_error": "We have no test on magnets or on bands as narrow as its electrons' and holes', whose masses depend strongly on the functional, and whose real carriers often hop as small polarons."}}, "run_times": {"this_property": ["r²SCAN single point with band energies, 4 runs (19 atoms, 160 k-points, spin-polarised): from 24 s (bands at 46 k-points) to 3.2 min (bands at 320 k-points) on 16 vCPUs, summing to 7.5 min.", "BoltzTraP2, band interpolation and Boltzmann transport (19 atoms, 5 bands, 298 irreducible k-points): 5 s on 4 vCPUs (AMD EPYC).", "Together these used 2.0 vCPU-hours."]}}